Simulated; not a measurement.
{"formula": "YVSn", "space_group": "P4/nmm", "property": "orbital make-up of the electronic states", "method": {"name": "r²SCAN, with Löwdin's projections of the states", "program": "our DFT code", "known_error": "In our tests on 61 crystals, our DFT code and VASP agreed within 0.05 eV on a centre and 1 point on a share nine times in ten, but another choice of orbitals often changes a share by 10 to 60% of itself, and typically moves a centre by 0.1 eV, or by 0.3 for an early metal's d and 0.7 for a metal's p."}, "notes": ["Our DFT code projects the states on free atoms' orbitals, made orthogonal by Löwdin's method, and our own script averages over energy, so counts and shares are approximate.", "A shell's centre is the mean energy of the middle 80% of its filled states, over all its element's atoms, and its marks are the means around their 10% and 90% points. Its count includes its share of the bonds, so a formally empty shell has one too.", "Energies are from the Fermi level, and states are counted down to −17 eV. A shell may have gaps between its marks, so its centre is a mean and needn't be a level. Weight in a distant band can pull a mark far out, and the centre too.", "Densities of states are of both spins, and are converged to about 5%, except beside narrow peaks and in dips. Those at the Fermi level are averaged over about 0.1 eV, so beside a steep edge they take in its tail.", "The rest of the states lies in shells that aren't named, such as most elements' outer s, or in no orbital, as between the atoms. Most metals' empty p shells aren't projected on, so their neighbours' counts and shares take in part of that weight.", "The d shell of Y is wide enough to take in part of the neighbours' states, so its weight in the filled states and at the Fermi level can be too high.", "These states are calculated without spin–orbit coupling, which would split Sn 5p.", "The remaining notes are on the crystal's structure and ground state.", "r²SCAN can give a metal moments that are too large, or that the real one lacks, and can choose the wrong order.", "r²SCAN's large moments on V made several metals' volumes over 5% too large in our tests."], "structure": {"origin_choice": 2, "cell": {"a": 4.231, "c": 7.834}, "sites": [["Y", "2c", 0.25, 0.25, 0.3424], ["V", "2a", 0.75, 0.25, 0], ["Sn", "2c", 0.25, 0.25, 0.7582]], "relaxed_in": "r²SCAN", "starting_structure": "a guess, made by putting other elements into a known structure and scaling its cell"}, "values": {"filled_shells": {"Y 4d": {"electrons_per_atom": 2.1, "centre_eV": -1.65, "lower_mark_eV": -5.7, "upper_mark_eV": -0.2}, "V 3d": {"electrons_per_atom": 3.8, "centre_eV": -1.17, "lower_mark_eV": -2.7, "upper_mark_eV": -0.3}, "Sn 5s": {"electrons_per_atom": 1.3, "centre_eV": -7.66, "lower_mark_eV": -8.4, "upper_mark_eV": -5.8}, "Sn 5p": {"electrons_per_atom": 3.3, "centre_eV": -2.28, "lower_mark_eV": -3.8, "upper_mark_eV": -0.8}}, "states_at_the_fermi_level_per_eV_per_atom": 0.93, "mean_states_per_eV_per_atom_in_ranges_from_the_fermi_level": {"−1.5 to 0 eV": 0.99, "−0.3 to 0 eV": 0.86, "0 to 0.3 eV": 0.68, "0 to 1.5 eV": 0.66}, "shares_at_the_fermi_level_percent": {"V 3d": 55, "Y 4d": 33, "Sn 5p": 6, "the rest": 6}, "states_at_the_fermi_level_per_eV_per_atom_of_its_element": {"Y 4d": 0.92, "V 3d": 1.53, "Sn 5s": 0.009, "Sn 5p": 0.17}}, "ground_state": {"method": "r²SCAN", "program": "our DFT code", "energy_above_hull_meV_per_atom": 112, "magnetic_order": "antiferromagnetic"}, "notes_on_the_results": {"notes": ["Within 1.5 eV of the Fermi level the density of states, per eV and atom and averaged over about 0.1 eV, is highest (1.94) at −0.70 eV. It stays above half of that from −1.08 to −0.48 eV. Within 1.5 eV of the Fermi level it is lowest (0.31) at +0.40 eV."]}, "run_times": {"this_property": ["Our DFT code, r²SCAN single point with density of states (6 atoms, 405 k-points, 2,304-point k-mesh for the density of states, spin-polarised): 37 s on 16 vCPUs (AMD EPYC)."]}}